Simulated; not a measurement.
{"series": "Pairs of a vacancy of N with a defect on a site of B in zinc-blende BN, at the charge +2", "what_changes": "the partner", "about": "These values are gathered from the members' own records, and the series may have further members that aren't given here. A pair of members is compared in the methods that have both. The methods disagree on it if two put it in opposite orders, each by more than any stated margin, and it's otherwise too close to tell if one is within that margin. Signs are counted likewise. A percentage is null where the mean size is within the margin. Agreement between methods doesn't show that they're right.", "quantities": [{"quantity": "the relaxation volume with the Fermi level tied to the conduction band's edge, in Å³", "methods_and_checks": ["Plane-wave PAW DFT, from supercells' stresses, with each method on its own lattice. Against measurements, and as a share of their mean size, HSE06 missed the volumes of 12 dopants in Si, Ge, GaAs and diamond by 20% on average, the pressure shifts of 16 levels in Si, Ge, GaAs and InP by 19%, and the traceless dipoles of 6 defects in Si and diamond by 26%, with every clear sign right. Most of those levels' shifts are largely the band's own. No other host was checked, and so no oxide or nitride."], "members": [{"member": "Be on a site of B", "HSE06": 7.2, "DD-r²SCAN": 7.2, "r²SCAN": 7.2}, {"member": "C on a site of B", "note": "In the search this pair lay above its separated parts at every Fermi level, so it isn't bound, and would last only while they can't move.", "HSE06": 0.8, "DD-r²SCAN": 1.0, "r²SCAN": 1.0}, {"member": "Si on a site of B", "HSE06": 6.1, "DD-r²SCAN": 6.2, "r²SCAN": 6.2}], "agreement": {"margin": 0.7, "all methods": {"on_each_member's_sign": {"agree": 3, "disagree": 0}, "on_each_pair's_order": {"agree": 3, "disagree": 0}}, "DD-r²SCAN against HSE06": {"on_each_member's_sign": {"agree": 3, "disagree": 0}, "on_each_pair's_order": {"agree": 3, "disagree": 0}, "mean_difference": 0.1, "mean_absolute_difference_as_percent_of_the_mean_size": 2.1, "mean_absolute_difference_in_changes_between_members_as_percent_of_their_mean_size": 3.1}, "r²SCAN against HSE06": {"on_each_member's_sign": {"agree": 3, "disagree": 0}, "on_each_pair's_order": {"agree": 3, "disagree": 0}, "mean_difference": 0.1, "mean_absolute_difference_as_percent_of_the_mean_size": 2.1, "mean_absolute_difference_in_changes_between_members_as_percent_of_their_mean_size": 3.1}}}]}